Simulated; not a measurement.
{"formula": "Cu11Ga9", "space_group": "C2/m", "property": "Bader charges", "method": {"name": "r²SCAN, with Bader's analysis of the density", "program": "our DFT code", "known_error": "In our tests on over 100 crystals, our DFT code's and VASP's mean charges of an element differed by 0.01 e in the median, and by about 0.3 e at most, in perchlorates, where our DFT code's match a calculation with all the electrons."}, "notes": ["Sites are numbered by element in the order of the structure's list, and are given only where an element's atoms differ by 0.05 e or more.", "A Bader charge is not an oxidation state: in a salt it's usually smaller, and in an alloy it also counts how the atoms share the space.", "Our own script averages the atoms' charges, and gives any maximum of the density on a bond between two like atoms of a non-metal or metalloid to those atoms.", "Electrons between the atoms, as in an electride, count as an atom's unless the density has a maximum there."], "structure": {"cell": {"a": 11.936, "b": 4.055, "c": 12.041, "beta": 110.17}, "sites": [["Cu", "2a", 0, 0, 0], ["Cu", "4i", 0.027, 0, 0.6362], ["Cu", "4i", 0.1146, 0, 0.869], ["Cu", "4i", 0.2511, 0, 0.7495], ["Cu", "4i", 0.3896, 0, 0.6342], ["Cu", "4i", 0.476, 0, 0.8663], ["Ga", "2d", 0, 0.5, 0.5], ["Ga", "4i", 0.1221, 0, 0.2378], ["Ga", "4i", 0.177, 0, 0.5178], ["Ga", "4i", 0.3286, 0, 0.9806], ["Ga", "4i", 0.3679, 0, 0.248]], "relaxed_in": "r²SCAN", "starting_structure": "a guess, made by putting other elements into another crystal's structure, and relaxing or resizing it with learned potentials"}, "values": {"mean_charges_e": {"Cu": -0.19, "Ga": 0.23}, "charges_of_unlike_sites_e": {"Cu1": -0.06, "Cu2": -0.2, "Cu3": -0.21, "Cu4": -0.2, "Cu5": -0.22, "Cu6": -0.18, "Ga1": 0.14, "Ga2": 0.25, "Ga3": 0.21, "Ga4": 0.26, "Ga5": 0.25}, "mean_basin_volumes_Å3": {"Cu": 12.7, "Ga": 14.9}}, "ground_state": {"method": "r²SCAN", "program": "our DFT code", "energy_above_hull_meV_per_atom": 5, "magnetic_order": "none"}, "run_times": {"this_property": ["Our DFT code, r²SCAN single point with Bader charges (20 atoms, 400 k-points): 58 s on 16 vCPUs (Intel Xeon)."]}}